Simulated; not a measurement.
{"material": "I4/mmm TiH₂(101) on P6₃/m Ba₄Ta₂O₉(0001)", "family": "metals on semiconductors and insulators", "design": {"substrate": "Ba4Ta2O9", "film": "TiH2", "fit": 1}, "method": "One abrupt interface between two stoichiometric slabs in vacuum, at 0 K, with the film strained to the substrate. Indices are on the axes of each space group's standard setting. Each crystal was relaxed beforehand in r²SCAN+rVV10 in VASP. The learned potential PET-MAD ranked its faces and endings, and with D3 chose the arrangement, and but for magnetic metals and some other magnets set the film's thinning and inner displacements and each slab's far face, which DFT holds as they are. r²SCAN+rVV10 in our DFT code (PAW, 480 eV, dipole correction) relaxed up to 6 Å on each side of the interface, and the same atoms of each slab alone, for up to three pairs of endings. The values are those of the pair with the highest work of separation less the cost of its two cuts, which is the potential's less what the bare slabs gain in DFT. Band edges are those of the unstrained bulk crystals in HSE06, plus any spin–orbit shift from r²SCAN in VASP, lined up by the atoms' potentials in each slab's middle, and followed to the interface along any field there.", "check_against_measurements": {"summary": "The barriers were compared with published measurements on 249 pairs, whatever face was measured and with a pair's two barriers related by its measured gap, and were 0.45 eV off for electrons and 0.53 for holes (root mean square), with the largest misses on wide gaps. Their differences between two substrates under one metal beat predicting none, though for electrons only narrowly without the gaps of over 5 eV, but those between two metals on one substrate didn't: they were 0.44 eV off against 0.38, though 70% of those measured at 0.2 eV or more had the right sign. The works were compared with those of 62 pairs, mostly from liquid drops on ceramics or glass and then raised by 28% (the median by which the solid metals' calculated surface energies exceed their liquids' measured surface tensions), and were 0.76 J/m² too high on average, most of all on nitrides, SiC and diamond, and their differences were worse than predicting none (1.04 against 0.54 J/m²). The dipole is unchecked. Where two metals' barriers were calculated to differ by 0.65 eV or more, the measured difference was typically a third of that, so a ranking of metals is the calculation's, and may not hold in real contacts. The 25 electron barriers that were calculated at 0.6 eV or less, with 1.5 eV or more for holes, were 0.5 eV too low on average. About a fifth of the library was added after this comparison: most of its magnets, ordered alloys and semimetals, every crystal of over 24 atoms, and those with Pr, Nd or a noble gas. Eleven electron barriers with those metals, seven of them Cr's, were then 0.77 eV off, or 0.43 without Cr on BN, which was 2.2 eV too low. Three more were stopped unfinished.", "properties": {"electron barrier": {"bar": "missed, with an error in a change of substrate of 0.63 eV, against a bar of 0.40 and 1.31 for predicting no change", "least_change_taken_as_resolved": "0.65 eV"}, "hole barrier": {"bar": "missed, with an error in a change of substrate of 0.80 eV, against a bar of 0.40 and 1.71 for predicting no change", "least_change_taken_as_resolved": "0.8 eV"}}, "failed": {"a barrier's change between two metals on one substrate": "an error of 0.44 eV, against a bar of 0.40 and 0.38 for predicting no change", "work of separation": "an error in a change of 1.04 J/m², against a bar of 0.45 and 0.54 for predicting no change"}}, "known_limit": "Against measurements of liquid metals on crystals with a gap, this method's works of separation did worse than predicting no change. They are those of ideal, clean faces, and can be many times the measured ones, above all on diamond, SiC and nitrides.", "warnings": ["Only those faces of Ba₄Ta₂O₉ that have small cells were tried, so it may have one of lower energy.", "Nothing tests how far the two crystals would react in time, or whether this interface could be grown. Other faces, endings or oxygen contents can give very different values."], "caution": "Some of these results are doubtful; see the notes after them.", "substrate": {"formula": "Ba4Ta2O9", "space_group": "P6_3/m", "lattice_lengths_A": [6.069, 6.069, 16.417], "face": "(0001)", "cells_in_the_ending": 2, "outer_planes_before_relaxing": "Ba, O₆ at 1.8 Å, Ba₂ at 2.2 Å, Ta₂ at 2.6 Å", "on_the_relaxed_bare_face": "each element's outermost atom lies at a depth of 0.0 Å for Ba, 1.3 Å for O and 2.3 Å for Ta", "hse06_gap_eV": 5.6, "r2scan_rvv10_gap_without_spin_orbit_coupling_eV": 4.56, "spin_orbit_coupling_included": true, "bare_ionisation_energy_eV": 4.29, "bare_electron_affinity_eV": -1.31}, "film": {"formula": "TiH2", "space_group": "I4/mmm", "lattice_lengths_A": [3.194, 3.194, 4.168], "face": "(101)", "cells_in_the_ending": 1, "outer_planes_before_relaxing": "H, Ti at 0.6 Å, H at 1.3 Å, H at 2.5 Å", "on_the_relaxed_bare_face": "each element's outermost atom lies at a depth of 0.0 Å for H and 0.9 Å for Ti", "note": "The lattice lengths are the unstrained crystal's, and the bare levels the strained film's.", "bare_work_function_eV": 4.29}, "fit": "8 cells of TiH₂(101) on 2 of Ba₄Ta₂O₉(0001), with [11-1] along [11-20], in 63.8 Å² and 186 atoms; the film is strained by +0.1% and −5.0% in the plane and +2.5% along its normal", "values": {"electron_barrier_eV": 4.75, "hole_barrier_eV": 0.85, "work_of_separation_J_per_m2": 0.23, "shortest_distance_across_A": 2.84, "interface_dipole_eV": 0.85}, "standard_errors": {}, "definitions": {"electron_barrier_eV": "The substrate's conduction edge less the Fermi level.", "hole_barrier_eV": "The Fermi level less the substrate's valence edge.", "work_of_separation_J_per_m2": "The energy to part the interface into two relaxed slabs, with the film still strained.", "shortest_distance_across_A": "The shortest distance between an atom of the substrate and one of the film.", "interface_dipole_eV": "How far joining raises the film's levels against the substrate's, from where a common vacuum level puts them."}, "search": ["the learned potential PET-MAD, with D3's dispersion, relaxed 32 placings, and has a work of separation of 0.32 J/m² for this one", "Ba₄Ta₂O₉(0001) is made neutral by a partly filled outer plane, and ends, before relaxing and in 2 cells of its face, in Ba, O₆ at 1.8 Å, Ba₂ at 2.2 Å, Ta₂ at 2.6 Å", "TiH₂ ends, before relaxing and in one cell of its face, in H, Ti at 0.6 Å, H at 1.3 Å, H at 2.5 Å"], "other_endings": [], "bonding": "shortest distance across 2.84 Å (H–Ba, the film's atom first); contacts within 1.17 times their covalent radii and 0.7 Å of both atoms' shortest: H–Ba 1.6 per nm² at 2.84 Å, Ti–Ba 1.6 per nm² at 3.41 Å", "structure": {"cell_A": [[6.069, 0.0, 0.0], [0.0, 10.513, 0.0], [0.0, 0.0, 50.4]], "symbols": "Ba O O O O O O Ba Ba Ta Ta Ba O O O Ba O O O Ta Ta Ba Ba O O O O O O Ba Ba O O O O O O Ba Ba Ta Ta Ba O O O Ba O O O Ta Ta Ba Ba O O O O O O Ba Ba O O O O O O Ba Ba Ta Ta Ba O O O Ba O O O Ta Ta Ba Ba O O O O O O Ba H Ti H H Ti H H Ti H H Ti H H Ti H H Ti H H Ti H H Ti H H Ti H H Ti H H Ti H H Ti H H Ti H H Ti H H Ti H H Ti H H Ti H H Ti H H Ti H H Ti H H Ti H H Ti H H Ti H H Ti H H Ti H H Ti H H Ti H H Ti H H Ti H H Ti H H Ti H H Ti H", "substrate_atoms": 90, "positions_from_the_learned_potential_A": [[0.04, 10.47, 7.28], [4.8, 9.13, 8.75], [2.01, 10.03, 8.59], [2.61, 7.18, 8.79], [1.55, 4.03, 8.81], [4.76, 4.54, 8.84], [5.71, 1.76, 8.76], [3.03, 1.91, 9.23], [0.04, 6.81, 9.11], [3.09, 8.76, 9.59], [6.05, 3.47, 9.62], [6.07, 0.0, 11.19], [1.6, 8.31, 11.06], [3.35, 10.29, 11.09], [4.21, 7.77, 11.09], [3.04, 5.26, 10.93], [4.61, 2.93, 11.14], [0.26, 5.0, 11.1], [1.18, 2.47, 11.12], [3.03, 8.76, 12.59], [-0.0, 3.5, 12.59], [3.03, 1.75, 13.03], [-0.0, 7.01, 13.03], [2.62, 7.12, 13.43], [4.66, 9.22, 13.43], [1.82, 9.94, 13.43], [5.65, 1.86, 13.43], [1.63, 3.97, 13.43], [4.85, 4.69, 13.43], [0.0, 0.0, 15.2], [3.03, 5.26, 15.2], [3.45, 3.39, 16.98], [1.4, 1.29, 16.98], [4.25, 0.57, 16.98], [0.42, 8.65, 16.98], [4.44, 6.55, 16.98], [1.21, 5.83, 16.98], [3.03, 8.76, 17.38], [-0.0, 3.5, 17.38], [3.03, 1.75, 17.82], [-0.0, 7.01, 17.82], [0.0, 0.0, 19.31], [4.49, 2.26, 19.31], [2.74, 0.23, 19.31], [1.87, 2.76, 19.31], [3.03, 5.26, 19.31], [1.46, 7.52, 19.31], [5.78, 5.49, 19.31], [4.9, 8.02, 19.31], [3.03, 1.75, 20.8], [-0.0, 7.01, 20.8], [3.03, 8.76, 21.24], [-0.0, 3.5, 21.24], [1.4, 1.29, 21.64], [4.25, 0.57, 21.64], [3.45, 3.39, 21.64], [4.44, 6.55, 21.64], [1.21, 5.83, 21.64], [0.42, 8.65, 21.64], [0.0, 0.0, 23.41], [3.03, 5.26, 23.41], [4.66, 9.22, 25.19], [1.82, 9.94, 25.19], [2.62, 7.12, 25.19], [1.63, 3.97, 25.19], [4.85, 4.69, 25.19], [5.65, 1.86, 25.19], [3.03, 1.75, 25.58], [-0.0, 7.01, 25.58], [3.03, 8.76, 26.03], [6.07, 3.5, 26.06], [0.01, 0.02, 27.69], [1.57, 8.19, 27.47], [3.29, 10.26, 27.51], [4.2, 7.73, 27.49], [3.03, 5.25, 27.46], [4.64, 3.05, 27.55], [0.33, 5.03, 27.52], [1.18, 2.5, 27.52], [3.01, 8.72, 29.01], [0.07, 3.51, 29.04], [3.08, 1.53, 29.56], [0.0, 7.19, 29.42], [2.66, 7.02, 29.84], [4.58, 9.29, 29.8], [1.71, 9.81, 29.76], [5.64, 1.92, 29.83], [1.78, 3.85, 29.85], [5.07, 4.79, 29.99], [3.11, 5.19, 31.36], [2.1, 4.17, 43.12], [0.58, 5.04, 42.32], [3.61, 3.29, 41.69], [0.56, 5.06, 40.47], [3.59, 3.31, 39.77], [2.06, 4.19, 39.09], [3.56, 3.32, 37.86], [2.04, 4.2, 37.2], [0.53, 5.09, 36.49], [2.01, 4.22, 35.28], [2.04, 2.48, 34.6], [3.55, 3.41, 33.79], [0.58, 6.79, 43.12], [5.13, 7.67, 42.32], [2.09, 5.92, 41.69], [5.11, 7.69, 40.47], [2.07, 5.94, 39.77], [0.55, 6.82, 39.09], [2.05, 5.96, 37.86], [0.53, 6.84, 37.18], [5.08, 7.72, 36.46], [0.51, 6.86, 35.26], [0.5, 5.1, 34.64], [2.06, 5.96, 33.86], [5.13, 4.17, 43.12], [3.61, 5.04, 42.32], [0.58, 3.29, 41.69], [3.59, 5.06, 40.47], [0.55, 3.31, 39.77], [5.1, 4.19, 39.09], [0.53, 3.31, 37.86], [5.09, 4.2, 37.2], [3.56, 5.09, 36.55], [5.08, 4.21, 35.29], [5.07, 2.48, 34.59], [0.53, 3.38, 33.77], [3.61, 6.79, 43.12], [2.1, 7.67, 42.32], [5.13, 5.92, 41.69], [2.07, 7.69, 40.47], [5.1, 5.94, 39.77], [3.58, 6.82, 39.09], [5.08, 5.96, 37.86], [3.56, 6.86, 37.2], [2.04, 7.72, 36.47], [3.55, 6.87, 35.28], [3.55, 5.1, 34.72], [5.03, 5.95, 33.8], [2.1, 9.42, 43.12], [0.58, 10.3, 42.32], [3.61, 8.55, 41.69], [0.56, 10.32, 40.47], [3.59, 8.57, 39.77], [2.06, 9.45, 39.09], [3.57, 8.61, 37.86], [2.05, 9.47, 37.16], [0.53, 10.34, 36.44], [2.04, 9.49, 35.24], [2.03, 7.74, 34.62], [3.55, 8.59, 33.78], [0.58, 1.54, 43.12], [5.13, 2.41, 42.32], [2.09, 0.66, 41.69], [5.11, 2.44, 40.47], [2.07, 0.68, 39.77], [0.55, 1.56, 39.09], [2.05, 0.7, 37.85], [0.53, 1.57, 37.16], [5.08, 2.45, 36.45], [0.52, 1.6, 35.23], [0.52, 10.36, 34.59], [2.04, 0.74, 33.76], [5.13, 9.42, 43.12], [3.61, 10.3, 42.32], [0.58, 8.55, 41.69], [3.59, 10.32, 40.47], [0.55, 8.57, 39.77], [5.1, 9.45, 39.09], [0.53, 8.59, 37.85], [5.08, 9.47, 37.16], [3.57, 10.34, 36.44], [5.07, 9.48, 35.23], [5.07, 7.73, 34.6], [0.52, 8.6, 33.8], [3.61, 1.54, 43.12], [2.1, 2.41, 42.32], [5.13, 0.66, 41.69], [2.07, 2.44, 40.47], [5.1, 0.68, 39.77], [3.58, 1.56, 39.09], [5.08, 0.7, 37.85], [3.56, 1.58, 37.16], [2.05, 2.46, 36.45], [3.56, 1.6, 35.23], [3.56, 10.36, 34.59], [5.08, 0.73, 33.79]], "relaxed_positions_A": [[0.04, 10.47, 7.28], [4.8, 9.13, 8.75], [2.01, 10.03, 8.59], [2.61, 7.18, 8.79], [1.55, 4.03, 8.81], [4.76, 4.54, 8.84], [5.71, 1.76, 8.76], [3.03, 1.91, 9.23], [0.04, 6.81, 9.11], [3.09, 8.76, 9.59], [6.05, 3.47, 9.62], [6.07, 0.0, 11.19], [1.6, 8.31, 11.06], [3.35, 10.29, 11.09], [4.21, 7.77, 11.09], [3.04, 5.26, 10.93], [4.61, 2.93, 11.14], [0.26, 5.0, 11.1], [1.18, 2.47, 11.12], [3.03, 8.76, 12.59], [0.0, 3.5, 12.59], [3.03, 1.75, 13.03], [0.0, 7.01, 13.03], [2.62, 7.12, 13.43], [4.66, 9.22, 13.43], [1.82, 9.94, 13.43], [5.65, 1.86, 13.43], [1.63, 3.97, 13.43], [4.85, 4.69, 13.43], [0.0, 0.0, 15.2], [3.03, 5.26, 15.2], [3.45, 3.39, 16.98], [1.4, 1.29, 16.98], [4.25, 0.57, 16.98], [0.42, 8.65, 16.98], [4.44, 6.55, 16.98], [1.21, 5.83, 16.98], [3.03, 8.76, 17.38], [0.0, 3.5, 17.38], [3.03, 1.75, 17.82], [0.0, 7.01, 17.82], [0.0, 0.0, 19.31], [4.49, 2.26, 19.31], [2.74, 0.23, 19.31], [1.87, 2.76, 19.31], [3.03, 5.26, 19.31], [1.46, 7.52, 19.31], [5.78, 5.49, 19.31], [4.9, 8.02, 19.31], [3.03, 1.75, 20.8], [0.0, 7.01, 20.8], [3.03, 8.76, 21.24], [0.0, 3.5, 21.24], [1.4, 1.29, 21.64], [4.25, 0.57, 21.64], [3.45, 3.39, 21.64], [4.44, 6.55, 21.64], [1.21, 5.83, 21.64], [0.42, 8.65, 21.64], [0.0, 0.0, 23.41], [3.03, 5.26, 23.41], [4.66, 9.22, 25.19], [1.82, 9.94, 25.19], [2.62, 7.12, 25.19], [1.63, 3.97, 25.19], [4.85, 4.69, 25.19], [5.65, 1.86, 25.19], [3.03, 1.75, 25.58], [0.0, 7.01, 25.58], [3.04, 8.76, 26.02], [6.07, 3.5, 26.04], [0.01, 0.01, 27.65], [1.57, 8.2, 27.47], [3.3, 10.26, 27.51], [4.21, 7.74, 27.5], [3.03, 5.26, 27.41], [4.65, 3.05, 27.57], [0.33, 5.03, 27.51], [1.18, 2.48, 27.52], [3.02, 8.73, 29.0], [0.07, 3.5, 29.02], [3.09, 1.54, 29.51], [0.01, 7.2, 29.4], [2.67, 7.02, 29.83], [4.58, 9.3, 29.83], [1.71, 9.8, 29.77], [5.65, 1.94, 29.87], [1.81, 3.85, 29.8], [5.12, 4.81, 30.0], [3.12, 5.17, 31.29], [2.09, 4.16, 43.23], [0.57, 5.03, 42.42], [3.6, 3.28, 41.79], [0.54, 5.06, 40.58], [3.58, 3.31, 39.87], [2.05, 4.19, 39.19], [3.55, 3.32, 37.94], [2.03, 4.2, 37.25], [0.51, 5.09, 36.51], [2.01, 4.23, 35.29], [2.02, 2.49, 34.6], [3.53, 3.39, 33.73], [0.57, 6.79, 43.23], [5.12, 7.66, 42.42], [2.08, 5.91, 41.79], [5.1, 7.68, 40.58], [2.06, 5.93, 39.87], [0.54, 6.81, 39.19], [2.04, 5.96, 37.94], [0.51, 6.85, 37.24], [5.07, 7.72, 36.49], [0.5, 6.86, 35.26], [0.49, 5.1, 34.61], [2.02, 5.97, 33.78], [5.12, 4.16, 43.23], [3.6, 5.03, 42.42], [0.57, 3.28, 41.79], [3.58, 5.06, 40.58], [0.54, 3.31, 39.87], [5.09, 4.19, 39.19], [0.52, 3.32, 37.94], [5.07, 4.2, 37.25], [3.55, 5.09, 36.55], [5.06, 4.22, 35.28], [5.05, 2.48, 34.58], [0.51, 3.37, 33.71], [3.6, 6.79, 43.23], [2.09, 7.66, 42.42], [5.12, 5.91, 41.79], [2.06, 7.68, 40.58], [5.09, 5.93, 39.87], [3.57, 6.81, 39.19], [5.07, 5.96, 37.94], [3.55, 6.85, 37.25], [2.03, 7.73, 36.5], [3.53, 6.87, 35.28], [3.53, 5.11, 34.67], [5.02, 5.96, 33.73], [2.09, 9.41, 43.23], [0.57, 10.29, 42.42], [3.6, 8.54, 41.79], [0.54, 10.31, 40.58], [3.58, 8.56, 39.87], [2.05, 9.44, 39.19], [3.56, 8.6, 37.93], [2.03, 9.48, 37.22], [0.51, 10.35, 36.47], [2.02, 9.49, 35.23], [2.01, 7.74, 34.59], [3.53, 8.6, 33.7], [0.57, 1.53, 43.23], [5.12, 2.41, 42.42], [2.08, 0.66, 41.79], [5.1, 2.43, 40.58], [2.06, 0.68, 39.87], [0.54, 1.56, 39.19], [2.04, 0.7, 37.93], [0.52, 1.58, 37.23], [5.07, 2.46, 36.49], [0.5, 1.6, 35.24], [0.5, 10.36, 34.55], [2.02, 0.75, 33.7], [5.12, 9.41, 43.23], [3.6, 10.29, 42.42], [0.57, 8.54, 41.79], [3.58, 10.31, 40.58], [0.54, 8.56, 39.87], [5.09, 9.44, 39.19], [0.52, 8.6, 37.93], [5.07, 9.48, 37.22], [3.55, 10.35, 36.47], [5.06, 9.49, 35.23], [5.05, 7.73, 34.58], [0.5, 8.59, 33.7], [3.6, 1.53, 43.23], [2.09, 2.41, 42.42], [5.12, 0.66, 41.79], [2.06, 2.43, 40.58], [5.09, 0.68, 39.87], [3.57, 1.56, 39.19], [5.07, 0.7, 37.93], [3.55, 1.58, 37.23], [2.03, 2.46, 36.5], [3.54, 1.6, 35.25], [3.54, 10.37, 34.56], [5.05, 0.74, 33.7]], "largest_force_eV_per_A": 0.013}, "notes_on_the_results": {"warnings": ["Ba₄Ta₂O₉'s bare levels, and so the dipole, are those of its partly filled plane, and may be far from a real surface's. So may the line-up, where the crystals hardly bond."]}, "run_times": ["structure search with the learned potential PET-MAD and D3 (186 atoms): 361 s on 16 vCPUs (AMD EPYC).", "r²SCAN+rVV10 potentials and edges of a bulk crystal in our DFT code (30 atoms): 9 s on 16 vCPUs (AMD EPYC).", "HSE06 band edges of a bulk crystal in our DFT code (30 atoms): 21 s on 60 vCPUs (AMD EPYC).", "r²SCAN+rVV10 relaxation of a slab in our DFT code, 3 runs (90 to 186 atoms): 81 to 605 s each on 16 vCPUs (AMD EPYC, Intel Xeon).", "r²SCAN+rVV10 single point of a slab in our DFT code (186 atoms): 297 s on 60 vCPUs (Intel Xeon).", "r²SCAN+rVV10 single point of a slab in our DFT code, 2 runs (90 to 96 atoms): 77 to 123 s each on 16 vCPUs (AMD EPYC, Intel Xeon)."]}